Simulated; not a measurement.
{"material": "F-43m ZnSe(111)A on P-3m1 La₂O₃(0001)", "family": "junctions of semiconductors and insulators", "design": {"substrate": "La2O3", "film": "ZnSe", "fit": 1}, "method": "One abrupt interface between two stoichiometric slabs in vacuum, at 0 K, with the film strained to the substrate. Indices are on the axes of each space group's standard setting. Each crystal was relaxed beforehand in r²SCAN+rVV10 in VASP. The learned potential PET-MAD ranked its faces and endings, and with D3 chose the arrangement, and but for magnetic metals and some other magnets set the film's thinning and inner displacements and each slab's far face, which DFT holds as they are. r²SCAN+rVV10 in our DFT code (PAW, 480 eV, dipole correction) relaxed up to 6 Å on each side of the interface, and the same atoms of each slab alone, for up to three pairs of endings. The values are those of the pair with the highest work of separation less the cost of its two cuts, which is the potential's. A further search with PET-MAD and D3 then tried ZnSe(111)A with a further neutral ending. Its best pair of endings was relaxed in the same way, with its next if that was within 0.5 J/m², unless the potential put them over 1.5 J/m² behind the first search's best. They're ranked against single points of the first search's leading pair on that build, whose relaxed bare substrate they use where they share it. In that ranking the cuts' costs are from the bare slabs' DFT energies. Any lead of under 0.4 J/m² then counts as a tie, as does one against a further pair that rests on the cost of a slab whose two faces are unlike. Band edges are those of the unstrained bulk crystals in HSE06, plus any spin–orbit shift, lined up by the atoms' potentials in each slab's middle, and followed to the interface along any field there. The spin–orbit shifts of La₂O₃ and ZnSe are from r²SCAN in VASP.", "check_against_measurements": {"summary": "The valence offsets were compared with published measurements on 103 pairs, whatever face was measured, and the conduction offsets on 40, many of them derived from measured gaps. They were 0.91 and 0.93 eV off (root mean square). Half of the valence offsets were within 0.38 eV, but 19 missed by over 1 eV, and the worst by 3.9 eV. Sorted afterwards, those with a face that is said to be made neutral by a partly filled plane, or with a warning of a field, did no better than predicting no change, and those with a gap of over 6 eV were about 1.2 eV off. The work and the dipole are unchecked. About a fifth of the library was added after this comparison: most of its magnets, ordered alloys and semimetals, every crystal of over 24 atoms, and those with Pr, Nd or a noble gas.", "properties": {"valence offset": {"bar": "missed, with a mean error in a change of 0.92 eV, against a bar of 0.35 and 1.76 for predicting no change", "least_change_taken_as_resolved": "0.95 eV"}, "conduction offset": {"bar": "missed, with a mean error in a change of 0.70 eV, against a bar of 0.35 and 1.42 for predicting no change", "least_change_taken_as_resolved": "0.95 eV"}}}, "known_limit": "Our DFT code often warns that a k-mesh, which is shifted off Γ, lacks the crystal's symmetry. For 107 bulk crystals with that warning, the HSE06 gaps were within 0.1 eV of VASP's. Its effect on the slabs is untested.", "warnings": ["Nothing tests how far the two crystals would react in time, or whether this interface could be grown. Other faces, endings or oxygen contents can give very different values."], "caution": "Some of these results are doubtful; see the notes after them.", "substrate": {"formula": "La2O3", "space_group": "P-3m1", "lattice_lengths_A": [3.924, 3.924, 6.077], "face": "(0001)", "cells_in_the_ending": 1, "outer_planes_before_relaxing": "O, La at 0.7 Å, O at 2.1 Å", "on_the_relaxed_bare_face": "each element's outermost atom lies at a depth of 0.0 Å for O and 0.6 Å for La", "hse06_gap_eV": 5.27, "r2scan_rvv10_gap_without_spin_orbit_coupling_eV": 4.18, "spin_orbit_coupling_included": true, "bare_ionisation_energy_eV": 6.34, "bare_electron_affinity_eV": 1.06}, "film": {"formula": "ZnSe", "space_group": "F-43m", "lattice_lengths_A": [5.645, 5.645, 5.645], "face": "(111)A", "cells_in_the_ending": 4, "outer_planes_before_relaxing": "Zn₃, Se₄ at 0.8 Å", "on_the_relaxed_bare_face": "each element's outermost atom lies at a depth of 0.0 Å for Zn and 0.1 Å for Se", "note": "The lattice lengths are the unstrained crystal's, and the bare levels the strained film's.", "hse06_gap_eV": 2.34, "r2scan_rvv10_gap_without_spin_orbit_coupling_eV": 1.88, "spin_orbit_coupling_included": true, "bare_ionisation_energy_eV": 5.43, "bare_electron_affinity_eV": 3.09}, "fit": "4 cells of ZnSe(111)A on 4 of La₂O₃(0001), with [01-1] along [11-20], in 53.3 Å² and 116 atoms; the film is strained by −1.7% and −1.7% in the plane and +1.1% along its normal", "values": {"valence_offset_eV": 2.04, "conduction_offset_eV": -0.89, "work_of_separation_J_per_m2": 1.13, "shortest_distance_across_A": 2.04, "interface_dipole_eV": 1.14, "alignment": "straddling (type I), with the lower conduction edge in ZnSe and the higher valence edge in ZnSe"}, "standard_errors": {}, "definitions": {"valence_offset_eV": "The film's valence edge less the substrate's.", "conduction_offset_eV": "The film's conduction edge less the substrate's.", "work_of_separation_J_per_m2": "The energy to part the interface into two relaxed slabs, with the film still strained.", "shortest_distance_across_A": "The shortest distance between an atom of the substrate and one of the film.", "interface_dipole_eV": "How far joining raises the film's levels against the substrate's, from where a common vacuum level puts them."}, "search": ["the learned potential PET-MAD, with D3's dispersion, relaxed 32 placings in its first search and 32 more in its further one, and has a work of separation of 1.21 J/m² for the reported placing", "La₂O₃ ends, before relaxing and in one cell of its face, in O, La at 0.7 Å, O at 2.1 Å", "ZnSe(111)A is made neutral by a partly filled outer plane, and ends, before relaxing and in 4 cells of its face, in Zn₃, Se₄ at 0.8 Å"], "other_endings": ["in the same functional, on the earlier build, with ZnSe ending in Se, Zn₄ at 2.4 Å, which ranks 1.06 J/m² behind: valence offset −0.30 eV, conduction offset −3.23 eV, dipole −0.30 eV and work of separation 0.25 J/m², with a bare ionisation energy of 6.36 eV for ZnSe and Se–O nearest across (its joined cell's furthest atom, of Se, moved 2.29 Å; less sure, for a rearranged joined cell and a rearranged bare slab)"], "bonding": "shortest distance across 2.04 Å (Zn–O, the film's atom first); contacts within 1.17 times their covalent radii and 0.7 Å of both atoms' shortest: Zn–O 5.6 per nm² at 2.04 Å, Se–La 7.5 per nm² at 3.21–3.32 Å", "structure": {"cell_A": [[7.848, 0.0, 0.0], [-3.924, 6.797, 0.0], [0.0, 0.0, 53.76]], "symbols": "O La O La O O La O La O O La O La O O La O La O O La O La O O La O La O O La O La O O La O La O O La O La O O La O La O O La O La O O La O La O Zn Se Se Se Se Zn Zn Zn Zn Se Se Se Se Zn Zn Zn Zn Se Se Se Se Zn Zn Zn Zn Se Se Se Se Zn Zn Zn Zn Se Se Se Se Zn Zn Zn Zn Se Se Se Se Zn Zn Zn Zn Se Se Se Se Zn Zn Zn", "substrate_atoms": 60, "positions_from_the_learned_potential_A": [[-0.0, 2.26, 7.04], [1.96, 1.13, 7.66], [0.0, 0.01, 9.2], [-0.0, 2.26, 10.69], [1.96, 1.13, 11.37], [-0.0, 2.27, 13.13], [1.96, 1.13, 13.79], [0.0, 0.0, 15.28], [-0.0, 2.27, 16.77], [1.96, 1.13, 17.43], [0.02, 2.25, 19.25], [1.96, 1.13, 19.91], [3.74, 6.69, 21.34], [-0.02, 2.28, 22.86], [1.96, 1.13, 22.9], [-1.96, 5.66, 7.04], [-0.0, 4.53, 7.66], [-1.96, 3.4, 9.2], [-1.96, 5.66, 10.69], [0.0, 4.53, 11.37], [-1.96, 5.66, 13.13], [-0.0, 4.53, 13.79], [-1.96, 3.4, 15.28], [-1.96, 5.66, 16.77], [-0.0, 4.53, 17.43], [-1.96, 5.69, 19.25], [0.03, 4.55, 19.86], [-1.96, 3.41, 21.47], [-1.97, 5.64, 22.86], [-0.02, 4.53, 23.57], [3.92, 2.26, 7.04], [5.88, 1.13, 7.66], [3.93, 0.01, 9.2], [3.92, 2.26, 10.69], [5.89, 1.13, 11.37], [3.92, 2.27, 13.13], [5.89, 1.13, 13.79], [3.92, -0.0, 15.28], [3.92, 2.27, 16.77], [5.89, 1.13, 17.43], [3.9, 2.25, 19.25], [5.88, 1.09, 19.86], [0.18, 6.7, 21.34], [3.94, 2.28, 22.86], [5.88, 1.16, 23.57], [1.96, 5.66, 7.04], [3.92, 4.53, 7.66], [1.96, 3.4, 9.2], [1.96, 5.66, 10.69], [3.93, 4.53, 11.37], [1.96, 5.66, 13.13], [3.92, 4.53, 13.79], [1.96, 3.4, 15.28], [1.96, 5.66, 16.77], [3.92, 4.53, 17.43], [1.96, 5.66, 19.12], [3.89, 4.55, 19.86], [1.96, 3.61, 21.35], [1.96, 5.67, 22.84], [3.94, 4.52, 23.57], [-1.95, 3.39, 46.72], [-0.03, 2.29, 45.89], [1.97, 5.67, 46.01], [-1.96, 5.61, 45.91], [3.97, 2.29, 45.89], [1.97, 1.12, 45.09], [3.8, 4.61, 44.93], [0.13, 4.61, 44.93], [5.89, 0.99, 44.93], [1.96, 1.13, 42.63], [3.92, 4.53, 42.51], [0.0, 4.53, 42.51], [5.89, 1.13, 42.51], [3.93, 0.0, 41.7], [-1.96, 3.4, 41.7], [1.96, 3.4, 41.7], [0.0, 0.0, 41.7], [3.93, 0.0, 39.26], [-1.96, 3.4, 39.26], [1.96, 3.4, 39.26], [0.0, 0.0, 39.26], [1.96, 5.66, 38.4], [0.0, 2.27, 38.4], [3.93, 2.27, 38.4], [-1.96, 5.66, 38.4], [1.96, 5.66, 35.96], [0.0, 2.27, 35.96], [3.93, 2.27, 35.96], [-1.96, 5.66, 35.96], [3.93, 4.53, 35.11], [1.96, 1.13, 35.11], [5.89, 1.13, 35.11], [0.0, 4.53, 35.11], [3.93, 4.53, 32.66], [1.96, 1.13, 32.66], [5.89, 1.13, 32.66], [0.0, 4.53, 32.66], [-1.96, 3.4, 31.81], [3.93, 0.0, 31.81], [0.0, 0.0, 31.81], [1.96, 3.4, 31.81], [-1.96, 3.4, 29.35], [3.91, 0.01, 29.39], [0.01, 0.01, 29.39], [1.96, 3.38, 29.39], [0.0, 2.27, 28.49], [1.96, 5.66, 28.61], [-1.96, 5.67, 28.49], [3.92, 2.27, 28.49], [0.19, 2.16, 26.08], [1.96, 5.67, 26.19], [-1.96, 5.89, 26.07], [3.73, 2.16, 26.08], [4.02, 4.47, 25.59], [-0.1, 4.48, 25.59], [5.89, 1.25, 25.59]], "relaxed_positions_A": [[-0.0, 2.26, 7.04], [1.96, 1.13, 7.66], [0.0, 0.01, 9.2], [-0.0, 2.26, 10.69], [1.96, 1.13, 11.37], [0.0, 2.27, 13.13], [1.96, 1.13, 13.79], [0.0, 0.0, 15.28], [0.0, 2.27, 16.77], [1.96, 1.13, 17.43], [0.02, 2.25, 19.26], [1.96, 1.13, 19.93], [3.73, 6.69, 21.35], [-0.02, 2.28, 22.86], [1.96, 1.13, 22.82], [-1.96, 5.66, 7.04], [-0.0, 4.53, 7.66], [-1.96, 3.4, 9.2], [-1.96, 5.66, 10.69], [0.0, 4.53, 11.37], [-1.96, 5.66, 13.13], [0.0, 4.53, 13.79], [-1.96, 3.4, 15.28], [-1.96, 5.66, 16.77], [0.0, 4.53, 17.43], [-1.96, 5.69, 19.26], [0.03, 4.55, 19.87], [-1.96, 3.4, 21.47], [-1.96, 5.64, 22.86], [-0.02, 4.52, 23.55], [3.92, 2.26, 7.04], [5.88, 1.13, 7.66], [3.93, 0.01, 9.2], [3.92, 2.26, 10.69], [5.89, 1.13, 11.37], [3.92, 2.27, 13.13], [5.89, 1.13, 13.79], [3.92, 0.0, 15.28], [3.92, 2.27, 16.77], [5.89, 1.13, 17.43], [3.9, 2.25, 19.26], [5.89, 1.09, 19.87], [0.19, 6.69, 21.35], [3.94, 2.28, 22.86], [5.89, 1.16, 23.54], [1.96, 5.66, 7.04], [3.92, 4.53, 7.66], [1.96, 3.4, 9.2], [1.96, 5.66, 10.69], [3.93, 4.53, 11.37], [1.96, 5.66, 13.13], [3.92, 4.53, 13.79], [1.96, 3.4, 15.28], [1.96, 5.66, 16.77], [3.92, 4.53, 17.43], [1.96, 5.66, 19.12], [3.89, 4.55, 19.87], [1.96, 3.62, 21.35], [1.96, 5.67, 22.85], [3.94, 4.52, 23.54], [-1.96, 3.39, 46.73], [-0.03, 2.29, 45.9], [1.97, 5.67, 46.02], [-1.96, 5.61, 45.92], [3.96, 2.29, 45.9], [1.97, 1.12, 45.1], [3.79, 4.61, 44.94], [0.13, 4.61, 44.94], [5.89, 0.99, 44.94], [1.96, 1.13, 42.64], [3.92, 4.53, 42.52], [0.0, 4.53, 42.52], [5.89, 1.13, 42.52], [3.92, 0.0, 41.7], [-1.96, 3.4, 41.7], [1.96, 3.4, 41.7], [0.0, 0.0, 41.7], [3.92, 0.0, 39.26], [-1.96, 3.4, 39.26], [1.96, 3.4, 39.26], [0.0, 0.0, 39.26], [1.96, 5.66, 38.41], [0.0, 2.27, 38.41], [3.92, 2.27, 38.41], [-1.96, 5.66, 38.41], [1.96, 5.66, 35.97], [0.0, 2.27, 35.97], [3.92, 2.27, 35.97], [-1.96, 5.66, 35.97], [3.92, 4.53, 35.11], [1.96, 1.13, 35.11], [5.89, 1.13, 35.11], [0.0, 4.53, 35.11], [3.92, 4.53, 32.67], [1.96, 1.13, 32.67], [5.89, 1.13, 32.67], [0.0, 4.53, 32.67], [-1.96, 3.4, 31.82], [3.92, 0.0, 31.82], [0.0, 0.0, 31.82], [1.96, 3.4, 31.82], [-1.96, 3.4, 29.35], [3.91, 0.01, 29.39], [0.01, 0.01, 29.39], [1.96, 3.38, 29.39], [0.0, 2.27, 28.49], [1.96, 5.67, 28.62], [-1.96, 5.67, 28.49], [3.92, 2.27, 28.49], [0.19, 2.16, 26.06], [1.96, 5.67, 26.17], [-1.96, 5.88, 26.06], [3.74, 2.16, 26.06], [4.02, 4.47, 25.58], [-0.1, 4.48, 25.58], [5.89, 1.25, 25.58]], "largest_force_eV_per_A": 0.033}, "notes_on_the_results": {"warnings": ["ZnSe's bare levels, and so the dipole, are those of its partly filled plane, and may be far from a real surface's. So may the line-up, where the crystals hardly bond.", "The comparison with measurements was made on an earlier build than this pair's runs, and wasn't repeated on theirs."]}, "run_times": ["structure search with the learned potential PET-MAD and D3 (116 atoms): 294 s on 16 vCPUs (AMD EPYC).", "r²SCAN+rVV10 potentials and edges of a bulk crystal in our DFT code, 2 runs (2 to 5 atoms): 5 to 6 s each on 16 vCPUs (AMD EPYC, Intel Xeon).", "HSE06 band edges of a bulk crystal in our DFT code, 2 runs (2 to 5 atoms): 6 to 7 s each on 16 vCPUs (AMD EPYC).", "r²SCAN+rVV10 relaxation of a slab in our DFT code, 3 runs (56 to 116 atoms): 60 to 1,273 s each on 16 vCPUs (AMD EPYC, Intel Xeon).", "r²SCAN+rVV10 single point of a slab in our DFT code, 3 runs (56 to 116 atoms): 21 to 255 s each on 16 vCPUs (AMD EPYC, Intel Xeon).", "structure search with the learned potential PET-MAD and D3 (116 atoms): 226 s on 16 vCPUs (Intel Xeon).", "r²SCAN+rVV10 single point of a slab in our DFT code, 2 runs (116 atoms): 272 to 743 s each on 16 vCPUs (Intel Xeon).", "r²SCAN+rVV10 single point of a slab in our DFT code, 3 runs (56 to 60 atoms): 56 to 138 s each on 8 vCPUs (Intel Xeon).", "potentials and band edges of a bulk crystal in our DFT code, in r²SCAN+rVV10, 2 runs (2 to 5 atoms): 4 to 5 s each on 16 vCPUs (AMD EPYC).", "r²SCAN+rVV10 relaxation of a slab in our DFT code (116 atoms): 822 s on 32 vCPUs (Intel Xeon).", "r²SCAN+rVV10 relaxation of a slab in our DFT code (56 atoms): 63 s on 16 vCPUs (AMD EPYC).", "energies of bare slabs, with their faces cut and relaxed, in the learned potential PET-MAD with D3 (56 atoms): 66 s on 4 vCPUs (AMD EPYC).", "HSE06 band edges of La₂O₃, at listed points and over the zone, in our DFT code (5 atoms): 16 s on 16 vCPUs (Intel Xeon).", "HSE06 band edges of ZnSe, at listed points and over the zone, in our DFT code (2 atoms): 10 s on 16 vCPUs (Intel Xeon)."]}